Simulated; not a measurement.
{"material": "R-3m RbNdS₂(0001) on Pmn2₁ Cu₂ZnSiS₄(010)", "family": "junctions of semiconductors and insulators", "design": {"substrate": "Cu2ZnSiS4", "film": "RbNdS2", "fit": 1}, "method": "One abrupt interface between two stoichiometric slabs in vacuum, at 0 K, with the film strained to the substrate. Indices are on the axes of each space group's standard setting. Each crystal was relaxed beforehand in r²SCAN+rVV10 in VASP. The learned potential PET-MAD ranked its faces and endings, and with D3 chose the arrangement, and but for magnetic metals and some other magnets set the film's thinning and inner displacements and each slab's far face, which DFT holds as they are. r²SCAN+rVV10 in our DFT code (PAW, 480 eV, dipole correction) relaxed up to 6 Å on each side of the interface, and the same atoms of each slab alone, for up to three pairs of endings. The values are those of the pair with the highest work of separation less the cost of its two cuts, which is the potential's less what the bare slabs gain in DFT. Band edges are those of the unstrained bulk crystals in HSE06, plus any spin–orbit shift from r²SCAN in VASP, lined up by the atoms' potentials in each slab's middle, and followed to the interface along any field there.", "check_against_measurements": {"summary": "The valence offsets were compared with published measurements on 103 pairs, whatever face was measured, and the conduction offsets on 40, many of them derived from measured gaps. They were 0.91 and 0.93 eV off (root mean square). Half of the valence offsets were within 0.38 eV, but 19 missed by over 1 eV, and the worst by 3.9 eV. Sorted afterwards, those with a face that is said to be made neutral by a partly filled plane, or with a warning of a field, did no better than predicting no change, and those with a gap of over 6 eV were about 1.2 eV off. The work and the dipole are unchecked. About a fifth of the library was added after this comparison: most of its magnets, ordered alloys and semimetals, every crystal of over 24 atoms, and those with Pr, Nd or a noble gas.", "properties": {"valence offset": {"bar": "missed, with a mean error in a change of 0.92 eV, against a bar of 0.35 and 1.76 for predicting no change", "least_change_taken_as_resolved": "0.95 eV"}, "conduction offset": {"bar": "missed, with a mean error in a change of 0.70 eV, against a bar of 0.35 and 1.42 for predicting no change", "least_change_taken_as_resolved": "0.95 eV"}}}, "warnings": ["The 4f electrons of Nd are held in the core, as for a trivalent atom, by pslibrary's PAW files with an added f projector that was set by agreement with VASP.", "In real RbNdS₂, 4f levels can lie inside this gap, which may then be narrower, and neither code has them.", "Nothing tests how far the two crystals would react in time, or whether this interface could be grown. Other faces, endings or oxygen contents can give very different values."], "caution": "Some of these results are doubtful; see the notes after them.", "substrate": {"formula": "Cu2ZnSiS4", "space_group": "Pmn2_1", "lattice_lengths_A": [7.283, 6.384, 6.099], "face": "(010)", "cells_in_the_ending": 1, "outer_planes_before_relaxing": "Cu₂S₂, ZnSiS₂ at 1.1 Å", "on_the_relaxed_bare_face": "each element's outermost atom lies at a depth of 0.0 Å for S, 0.7 Å for Cu, 1.1 Å for Si and 1.2 Å for Zn", "hse06_gap_eV": 2.7, "r2scan_rvv10_gap_without_spin_orbit_coupling_eV": 1.81, "spin_orbit_coupling_included": true, "bare_ionisation_energy_eV": 5.8, "bare_electron_affinity_eV": 3.1}, "film": {"formula": "RbNdS2", "space_group": "R-3m", "lattice_lengths_A": [4.196, 4.196, 22.913], "face": "(0001)", "cells_in_the_ending": 2, "outer_planes_before_relaxing": "Rb, S₂ at 2.3 Å", "on_the_relaxed_bare_face": "each element's outermost atom lies at a depth of 0.0 Å for Rb, 2.0 Å for S and 3.5 Å for Nd", "note": "The lattice lengths are the unstrained crystal's, and the bare levels the strained film's.", "hse06_gap_eV": 3.08, "r2scan_rvv10_gap_without_spin_orbit_coupling_eV": 2.53, "spin_orbit_coupling_included": true, "bare_ionisation_energy_eV": 2.34, "bare_electron_affinity_eV": -0.74}, "fit": "6 cells of RbNdS₂(0001) on 2 of Cu₂ZnSiS₄(010), with [1-100] along [100], in 88.8 Å² and 168 atoms; the film is strained by +0.2% and −3.1% in the plane and +1.4% along its normal", "values": {"valence_offset_eV": 2.43, "conduction_offset_eV": 2.81, "work_of_separation_J_per_m2": 0.18, "shortest_distance_across_A": 3.34, "interface_dipole_eV": -1.03, "alignment": "staggered (type II), with the lower conduction edge in Cu₂ZnSiS₄ and the higher valence edge in RbNdS₂"}, "standard_errors": {"valence_offset_eV": 0.2, "conduction_offset_eV": 0.2, "interface_dipole_eV": 0.2}, "definitions": {"valence_offset_eV": "The film's valence edge less the substrate's.", "conduction_offset_eV": "The film's conduction edge less the substrate's.", "work_of_separation_J_per_m2": "The energy to part the interface into two relaxed slabs, with the film still strained.", "shortest_distance_across_A": "The shortest distance between an atom of the substrate and one of the film.", "interface_dipole_eV": "How far joining raises the film's levels against the substrate's, from where a common vacuum level puts them.", "standard_errors": "Rough allowances for tied endings, a field in a slab, charge in r²SCAN's bands or a semimetal's gap on the k-mesh. They aren't statistical, and leave out the method's own error."}, "search": ["the learned potential PET-MAD, with D3's dispersion, relaxed 32 placings, and has a work of separation of 0.45 J/m² for this one", "Cu₂ZnSiS₄ ends, before relaxing and in one cell of its face, in Cu₂S₂, ZnSiS₂ at 1.1 Å", "RbNdS₂(0001) is made neutral by a partly filled outer plane, and ends, before relaxing and in 2 cells of its face, in Rb, S₂ at 2.3 Å", "the potential has no spin, and was given La in place of Nd"], "other_endings": [], "bonding": "shortest distance across 3.34 Å (Rb–S, the film's atom first); contacts within 1.17 times their covalent radii and 0.7 Å of both atoms' shortest: Rb–S 6.8 per nm² at 3.34–3.78 Å, Rb–Cu 2.3 per nm² at 3.76–3.82 Å", "structure": {"cell_A": [[0.0, 7.283, 0.0], [-12.197, 0.0, 0.0], [0.0, 0.0, 56.0]], "symbols": "S S Cu Cu S Si Zn S S Zn Si S Cu Cu S S S S Cu Cu S Si Zn S S Zn Si S Cu Cu S S S S Cu Cu S Si Zn S S Zn Si S Cu Cu S S S S Cu Cu S Si Zn S S Zn Si S Cu Cu S S S S Cu Cu S Si Zn S S Zn Si S Cu Cu S S S S Cu Cu S Si Zn S S Zn Si S Cu Cu S S Rb S S Nd Nd S S Rb Rb S S Nd Nd S S Rb Rb S S Nd Nd S S Rb Rb S S Nd Nd S S Rb Rb S S Nd Nd S S Rb Rb S S Nd Nd S S Rb Rb S S Nd Nd S S Rb Rb S S Nd Nd S S Rb Rb S S Nd Nd S S Rb", "substrate_atoms": 96, "positions_from_the_learned_potential_A": [[-5.39, 1.73, 6.72], [-5.38, 5.56, 6.72], [-3.31, 1.82, 7.41], [-3.31, 5.46, 7.41], [-2.08, 7.28, 7.74], [-6.02, 0.0, 7.8], [-5.96, 3.65, 7.94], [-2.25, 3.64, 8.08], [-5.34, 0.0, 9.85], [-3.0, 0.0, 9.9], [-3.0, 3.64, 10.08], [-5.14, 3.64, 10.12], [-0.01, 1.79, 11.04], [-0.01, 5.5, 11.03], [-2.27, 1.9, 11.1], [-2.27, 5.39, 11.1], [-5.33, 1.73, 13.2], [-5.33, 5.55, 13.2], [-3.07, 1.84, 13.24], [-3.07, 5.44, 13.24], [-2.1, 0.0, 14.18], [-6.05, 0.0, 14.24], [-6.06, 3.64, 14.36], [-2.3, 3.64, 14.41], [-5.35, 0.0, 16.26], [-3.01, 0.0, 16.31], [-3.0, 3.64, 16.42], [-5.14, 3.64, 16.49], [-0.02, 1.8, 17.43], [-0.02, 5.48, 17.43], [-2.28, 1.91, 17.47], [-2.28, 5.37, 17.47], [-5.33, 1.74, 19.58], [-5.32, 5.54, 19.58], [-3.06, 1.83, 19.61], [-3.06, 5.43, 19.62], [-2.1, 7.28, 20.58], [-6.05, 7.28, 20.58], [-6.08, 3.64, 20.74], [-2.31, 3.63, 20.82], [-5.3, 0.0, 22.6], [-2.93, 0.02, 22.74], [-2.97, 3.64, 22.85], [-5.14, 3.64, 22.93], [-0.29, 1.81, 23.29], [-0.26, 5.44, 23.26], [-2.36, 1.93, 24.03], [-2.34, 5.37, 23.97], [-11.49, 1.73, 6.72], [-11.48, 5.56, 6.72], [-9.41, 1.82, 7.41], [-9.41, 5.46, 7.41], [-8.18, 7.28, 7.74], [-12.12, 0.0, 7.8], [-12.06, 3.65, 7.94], [-8.34, 3.64, 8.08], [-11.44, 0.0, 9.85], [-9.1, 0.0, 9.9], [-9.1, 3.64, 10.08], [-11.24, 3.64, 10.12], [-6.1, 1.79, 11.04], [-6.1, 5.5, 11.03], [-8.37, 1.9, 11.1], [-8.37, 5.39, 11.1], [-11.43, 1.73, 13.2], [-11.43, 5.55, 13.2], [-9.17, 1.84, 13.24], [-9.17, 5.44, 13.24], [-8.19, 0.0, 14.18], [-12.15, 0.0, 14.24], [-12.16, 3.64, 14.36], [-8.4, 3.64, 14.41], [-11.44, 0.0, 16.26], [-9.11, 0.0, 16.31], [-9.1, 3.64, 16.42], [-11.24, 3.64, 16.49], [-6.12, 1.8, 17.43], [-6.12, 5.48, 17.43], [-8.38, 1.91, 17.47], [-8.38, 5.37, 17.47], [-11.43, 1.74, 19.58], [-11.43, 5.54, 19.58], [-9.17, 1.83, 19.61], [-9.17, 5.44, 19.6], [-8.19, 7.28, 20.53], [-12.16, 7.28, 20.58], [-12.18, 3.64, 20.74], [-8.42, 3.64, 20.78], [-11.42, 0.0, 22.6], [-9.07, 0.01, 22.65], [-9.08, 3.64, 22.8], [-11.25, 3.63, 22.93], [-6.35, 1.82, 23.26], [-6.35, 5.45, 23.25], [-8.44, 1.9, 23.9], [-8.44, 5.38, 23.89], [-0.39, 3.98, 49.28], [-0.39, 6.33, 47.23], [-2.42, 2.74, 47.28], [-0.39, 1.45, 45.7], [-2.42, 5.13, 45.62], [-0.39, 3.85, 44.05], [-2.42, 0.26, 44.05], [-2.42, 2.63, 41.79], [-0.38, 6.27, 41.79], [-2.42, 5.08, 39.47], [-0.39, 1.43, 39.47], [-2.42, 0.21, 37.91], [-0.39, 3.85, 37.91], [-2.42, 2.62, 36.36], [-0.38, 6.26, 36.36], [-0.38, 1.42, 34.04], [-2.42, 5.06, 34.04], [-0.4, 3.84, 31.83], [-2.42, 0.16, 31.82], [-0.39, 6.24, 30.14], [-2.42, 2.56, 30.21], [-0.38, 1.37, 28.65], [-2.42, 4.96, 28.62], [-0.38, 3.74, 26.49], [-4.46, 3.98, 49.28], [-4.46, 6.33, 47.23], [-6.49, 2.74, 47.28], [-4.46, 1.45, 45.7], [-6.49, 5.13, 45.62], [-4.45, 3.85, 44.05], [-6.49, 0.26, 44.05], [-6.48, 2.63, 41.79], [-4.45, 6.27, 41.79], [-6.48, 5.08, 39.47], [-4.45, 1.43, 39.47], [-6.48, 0.21, 37.91], [-4.45, 3.85, 37.91], [-6.48, 2.62, 36.36], [-4.45, 6.26, 36.36], [-4.45, 1.42, 34.04], [-6.48, 5.06, 34.04], [-4.44, 3.84, 31.83], [-6.47, 0.14, 31.83], [-4.45, 6.25, 30.14], [-6.47, 2.56, 30.25], [-4.45, 1.37, 28.64], [-6.48, 4.96, 28.64], [-4.46, 3.76, 26.47], [-8.52, 3.98, 49.28], [-8.52, 6.33, 47.23], [-10.55, 2.74, 47.28], [-8.52, 1.45, 45.7], [-10.55, 5.13, 45.62], [-8.52, 3.85, 44.05], [-10.55, 0.26, 44.05], [-10.55, 2.63, 41.79], [-8.52, 6.27, 41.79], [-10.55, 5.08, 39.47], [-8.52, 1.43, 39.47], [-10.55, 0.21, 37.91], [-8.52, 3.85, 37.91], [-10.55, 2.62, 36.36], [-8.52, 6.26, 36.36], [-8.52, 1.42, 34.04], [-10.55, 5.06, 34.04], [-8.52, 3.82, 31.85], [-10.56, 0.14, 31.84], [-8.52, 6.22, 30.18], [-10.56, 2.56, 30.25], [-8.52, 1.34, 28.73], [-10.56, 4.95, 28.65], [-8.52, 3.67, 26.66]], "relaxed_positions_A": [[-5.39, 1.73, 6.72], [-5.38, 5.56, 6.72], [-3.31, 1.82, 7.41], [-3.31, 5.46, 7.41], [-2.08, 7.28, 7.74], [-6.02, 0.0, 7.8], [-5.96, 3.65, 7.94], [-2.25, 3.64, 8.08], [-5.34, 0.0, 9.85], [-3.0, 0.0, 9.9], [-3.0, 3.64, 10.08], [-5.14, 3.64, 10.12], [-0.01, 1.79, 11.04], [-0.01, 5.5, 11.03], [-2.27, 1.9, 11.1], [-2.27, 5.39, 11.1], [-5.33, 1.73, 13.2], [-5.33, 5.55, 13.2], [-3.07, 1.84, 13.24], [-3.07, 5.44, 13.24], [-2.1, 0.0, 14.18], [-6.05, 0.0, 14.24], [-6.06, 3.64, 14.36], [-2.3, 3.64, 14.41], [-5.35, 0.0, 16.26], [-3.01, 0.0, 16.31], [-3.0, 3.64, 16.42], [-5.14, 3.64, 16.49], [-0.02, 1.8, 17.43], [-0.02, 5.48, 17.43], [-2.28, 1.91, 17.47], [-2.28, 5.37, 17.47], [-5.32, 1.74, 19.57], [-5.32, 5.54, 19.58], [-3.06, 1.84, 19.63], [-3.06, 5.44, 19.63], [-2.11, 7.28, 20.59], [-6.05, 7.28, 20.6], [-6.07, 3.64, 20.76], [-2.31, 3.64, 20.81], [-5.3, 0.0, 22.62], [-2.94, 0.01, 22.77], [-2.96, 3.64, 22.86], [-5.14, 3.64, 22.92], [-0.25, 1.83, 23.33], [-0.25, 5.45, 23.31], [-2.34, 1.93, 23.98], [-2.34, 5.37, 23.97], [-11.49, 1.73, 6.72], [-11.48, 5.56, 6.72], [-9.41, 1.82, 7.41], [-9.41, 5.46, 7.41], [-8.18, 7.28, 7.74], [-12.12, 0.0, 7.8], [-12.06, 3.65, 7.94], [-8.34, 3.64, 8.08], [-11.44, 0.0, 9.85], [-9.1, 0.0, 9.9], [-9.1, 3.64, 10.08], [-11.24, 3.64, 10.12], [-6.1, 1.79, 11.04], [-6.1, 5.5, 11.03], [-8.37, 1.9, 11.1], [-8.37, 5.39, 11.1], [-11.43, 1.73, 13.2], [-11.43, 5.55, 13.2], [-9.17, 1.84, 13.24], [-9.17, 5.44, 13.24], [-8.19, 0.0, 14.18], [-12.15, 0.0, 14.24], [-12.16, 3.64, 14.36], [-8.4, 3.64, 14.41], [-11.44, 0.0, 16.26], [-9.11, 0.0, 16.31], [-9.1, 3.64, 16.42], [-11.24, 3.64, 16.49], [-6.12, 1.8, 17.43], [-6.12, 5.48, 17.43], [-8.38, 1.91, 17.47], [-8.38, 5.37, 17.47], [-11.43, 1.74, 19.58], [-11.43, 5.54, 19.58], [-9.17, 1.84, 19.62], [-9.17, 5.45, 19.62], [-8.19, 7.28, 20.55], [-12.16, 7.28, 20.6], [-12.17, 3.64, 20.76], [-8.41, 3.64, 20.77], [-11.42, 0.0, 22.61], [-9.06, 0.01, 22.7], [-9.07, 3.64, 22.82], [-11.24, 3.64, 22.92], [-6.33, 1.83, 23.31], [-6.33, 5.46, 23.31], [-8.44, 1.91, 23.9], [-8.44, 5.38, 23.89], [-0.39, 3.98, 49.31], [-0.39, 6.32, 47.26], [-2.42, 2.73, 47.3], [-0.39, 1.45, 45.73], [-2.42, 5.12, 45.64], [-0.39, 3.84, 44.08], [-2.42, 0.25, 44.08], [-2.42, 2.63, 41.81], [-0.39, 6.27, 41.81], [-2.42, 5.07, 39.5], [-0.39, 1.43, 39.5], [-2.42, 0.2, 37.94], [-0.39, 3.84, 37.94], [-2.42, 2.61, 36.38], [-0.39, 6.25, 36.38], [-0.39, 1.41, 34.07], [-2.42, 5.05, 34.07], [-0.39, 3.84, 31.77], [-2.42, 0.15, 31.75], [-0.39, 6.24, 30.17], [-2.42, 2.56, 30.23], [-0.38, 1.36, 28.66], [-2.42, 4.96, 28.63], [-0.38, 3.72, 26.64], [-4.46, 3.98, 49.31], [-4.46, 6.32, 47.26], [-6.49, 2.73, 47.3], [-4.46, 1.45, 45.73], [-6.49, 5.12, 45.64], [-4.46, 3.84, 44.08], [-6.49, 0.25, 44.08], [-6.48, 2.63, 41.81], [-4.45, 6.27, 41.81], [-6.48, 5.07, 39.5], [-4.45, 1.43, 39.5], [-6.48, 0.2, 37.94], [-4.45, 3.84, 37.94], [-6.48, 2.61, 36.38], [-4.45, 6.25, 36.38], [-4.45, 1.41, 34.07], [-6.48, 5.05, 34.07], [-4.44, 3.84, 31.77], [-6.47, 0.14, 31.77], [-4.45, 6.24, 30.16], [-6.48, 2.55, 30.26], [-4.46, 1.36, 28.67], [-6.47, 4.96, 28.66], [-4.45, 3.72, 26.64], [-8.52, 3.98, 49.31], [-8.52, 6.32, 47.26], [-10.55, 2.73, 47.3], [-8.52, 1.45, 45.73], [-10.56, 5.12, 45.64], [-8.52, 3.84, 44.08], [-10.55, 0.25, 44.08], [-10.55, 2.63, 41.81], [-8.52, 6.27, 41.81], [-10.55, 5.07, 39.5], [-8.52, 1.43, 39.5], [-10.55, 0.2, 37.94], [-8.52, 3.84, 37.94], [-10.55, 2.61, 36.38], [-8.52, 6.25, 36.38], [-8.52, 1.41, 34.07], [-10.55, 5.05, 34.07], [-8.52, 3.82, 31.78], [-10.56, 0.14, 31.77], [-8.52, 6.23, 30.19], [-10.56, 2.55, 30.26], [-8.52, 1.34, 28.72], [-10.56, 4.96, 28.67], [-8.52, 3.68, 26.76]], "largest_force_eV_per_A": 0.012}, "notes_on_the_results": {"warnings": ["RbNdS₂'s bare levels, and so the dipole, are those of its partly filled plane, and may be far from a real surface's. So may the line-up, where the crystals hardly bond.", "In r²SCAN's narrower gaps the two crystals' bands overlap, so charge that passes between them may make the offsets too small."]}, "run_times": ["structure search with the learned potential PET-MAD and D3 (168 atoms): 221 s on 16 vCPUs (AMD EPYC).", "r²SCAN+rVV10 potentials and edges of a bulk crystal in our DFT code, 2 runs (4 to 16 atoms): 6 to 27 s each on 16 vCPUs (AMD EPYC).", "HSE06 band edges of a bulk crystal in our DFT code (16 atoms): 15 s on 16 vCPUs (AMD EPYC).", "HSE06 band edges of a bulk crystal in our DFT code (4 atoms): 14 s on 16 vCPUs (AMD EPYC).", "r²SCAN+rVV10 relaxation of a slab in our DFT code, 3 runs (72 to 168 atoms): 69 to 1,006 s each on 16 vCPUs (AMD EPYC, Intel Xeon).", "r²SCAN+rVV10 single point of a slab in our DFT code, 3 runs (72 to 168 atoms): 55 to 637 s each on 16 vCPUs (AMD EPYC, Intel Xeon)."]}